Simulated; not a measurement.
{"series": "The ideal strength of B2 crystals in shear on (1 1 0) along [1 -1 0]", "what_changes": "the crystal", "about": "These values are gathered from the members' own records, and the series may have further members that aren't given here. A pair of members is compared in the methods that have both. The methods disagree on it if two put it in opposite orders, each by more than any stated margin, and it's otherwise too close to tell if one is within that margin. Signs are counted likewise. A percentage is null where the mean size is within the margin. Agreement between methods doesn't show that they're right.", "quantities": [{"quantity": "the peak stress, in GPa", "methods_and_checks": ["The ideal strength is the first peak of the true stress against the engineering strain, along a path that keeps the cell's periodicity and the symmetry that the load leaves. It is an upper bound for a crystal with no defects, and real ones usually fail far below it. Each functional followed its own path in VASP 6.6.1 (a patched build). On the cases calculated so far, the main method missed its check against published measurements, most of them taken from abstracts or at second hand: a crystal's lowest limit in shear differed from the stress at an indenter's first pop-in by 38% (1.9 GPa) at the median of 22 crystals, and was the higher in 12, and the order was right in 83% of the pairs whose measurements differ by over 30%."], "members": [{"member": "B2 CoAl", "note": "In r²SCAN the path becomes unstable at about 35.5% strain and 19.0 GPa, which is 71% of its highest stress, by a soft phonon at q = (0.5, 0.5, 0). Beyond that the crystal would leave this path. It may fail there, or turn into a less symmetric form that carries more, which wasn't followed. At the highest stress, r²SCAN has a state with moments of up to 1.11 μB that is 100.7 meV an atom lower. On the same structure its stress is about 20.5 GPa, against 26.8 without spin. That order isn't included.", "r2SCAN": 26.8, "PBEsol": 25.0, "RPBE": 21.9}, {"member": "B2 NiAl", "note": "In r²SCAN the path becomes unstable at about 45.6% strain and 18.7 GPa, which is 86% of its highest stress, by a long elastic wave that runs along about (-0.3, 0, 1) in x, y and z and moves the atoms along (0, -1, 0). Beyond that the crystal would leave this path. It may fail there, or turn into a less symmetric form that carries more, which wasn't followed.", "r2SCAN": 21.9, "PBEsol": 20.5, "RPBE": 17.5}, {"member": "B2 RuAl", "r2SCAN": 20.1, "PBEsol": 17.8, "RPBE": 16.2}, {"member": "B2 RuSi", "note": "In r²SCAN the path becomes unstable at about 12.0% strain and 19.9 GPa, which is 91% of its highest stress, by a soft phonon at q = (0, 0.5, 0.5). Beyond that the crystal would leave this path. It may fail there, or turn into a less symmetric form that carries more, which wasn't followed.", "r2SCAN": 21.9, "PBEsol": 20.4, "RPBE": 18.7}], "agreement": {"margin": 0.2, "all methods": {"on_each_member's_sign": {"agree": 4, "disagree": 0}, "on_each_pair's_order": {"agree": 5, "disagree": 0, "too_close_to_tell": 1}}, "PBEsol against r2SCAN": {"on_each_member's_sign": {"agree": 4, "disagree": 0}, "on_each_pair's_order": {"agree": 5, "disagree": 0, "too_close_to_tell": 1}, "mean_difference": -1.75, "mean_absolute_difference_as_percent_of_the_mean_size": 7.7, "mean_absolute_difference_in_changes_between_members_as_percent_of_their_mean_size": 14.9}, "RPBE against r2SCAN": {"on_each_member's_sign": {"agree": 4, "disagree": 0}, "on_each_pair's_order": {"agree": 5, "disagree": 0, "too_close_to_tell": 1}, "mean_difference": -4.1, "mean_absolute_difference_as_percent_of_the_mean_size": 18.1, "mean_absolute_difference_in_changes_between_members_as_percent_of_their_mean_size": 27.9}}}, {"quantity": "the strain at the peak, in per cent", "methods_and_checks": ["The ideal strength is the first peak of the true stress against the engineering strain, along a path that keeps the cell's periodicity and the symmetry that the load leaves. It is an upper bound for a crystal with no defects, and real ones usually fail far below it. Each functional followed its own path in VASP 6.6.1 (a patched build). On the cases calculated so far, the main method missed its check against published measurements, most of them taken from abstracts or at second hand: a crystal's lowest limit in shear differed from the stress at an indenter's first pop-in by 38% (1.9 GPa) at the median of 22 crystals, and was the higher in 12, and the order was right in 83% of the pairs whose measurements differ by over 30%."], "members": [{"member": "B2 CoAl", "note": "In r²SCAN the path becomes unstable at about 35.5% strain and 19.0 GPa, which is 71% of its highest stress, by a soft phonon at q = (0.5, 0.5, 0). Beyond that the crystal would leave this path. It may fail there, or turn into a less symmetric form that carries more, which wasn't followed. At the highest stress, r²SCAN has a state with moments of up to 1.11 μB that is 100.7 meV an atom lower. On the same structure its stress is about 20.5 GPa, against 26.8 without spin. That order isn't included.", "r2SCAN": 56.0, "PBEsol": 52.5, "RPBE": 52.5}, {"member": "B2 NiAl", "note": "In r²SCAN the path becomes unstable at about 45.6% strain and 18.7 GPa, which is 86% of its highest stress, by a long elastic wave that runs along about (-0.3, 0, 1) in x, y and z and moves the atoms along (0, -1, 0). Beyond that the crystal would leave this path. It may fail there, or turn into a less symmetric form that carries more, which wasn't followed.", "r2SCAN": 56.0, "PBEsol": 54.2, "RPBE": 52.5}, {"member": "B2 RuAl", "r2SCAN": 23.5, "PBEsol": 22.3, "RPBE": 22.5}, {"member": "B2 RuSi", "note": "In r²SCAN the path becomes unstable at about 12.0% strain and 19.9 GPa, which is 91% of its highest stress, by a soft phonon at q = (0, 0.5, 0.5). Beyond that the crystal would leave this path. It may fail there, or turn into a less symmetric form that carries more, which wasn't followed.", "r2SCAN": 15.9, "PBEsol": 14.0, "RPBE": 15.1}], "agreement": {"margin": 2.0, "all methods": {"on_each_member's_sign": {"agree": 4, "disagree": 0}, "on_each_pair's_order": {"agree": 5, "disagree": 0, "too_close_to_tell": 1}}, "PBEsol against r2SCAN": {"on_each_member's_sign": {"agree": 4, "disagree": 0}, "on_each_pair's_order": {"agree": 5, "disagree": 0, "too_close_to_tell": 1}, "mean_difference": -2.1, "mean_absolute_difference_as_percent_of_the_mean_size": 5.5, "mean_absolute_difference_in_changes_between_members_as_percent_of_their_mean_size": 4.6}, "RPBE against r2SCAN": {"on_each_member's_sign": {"agree": 4, "disagree": 0}, "on_each_pair's_order": {"agree": 5, "disagree": 0, "too_close_to_tell": 1}, "mean_difference": -2.2, "mean_absolute_difference_as_percent_of_the_mean_size": 5.8, "mean_absolute_difference_in_changes_between_members_as_percent_of_their_mean_size": 6.9}}}]}